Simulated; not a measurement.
{"reaction": "SnH2(CH3)2 + H2 → SnH3(CH3) + CH4", "what": "Hydrogenolysis in the gas: one H of H2 takes the place of CH3 on Sn, and that leaves with the other.", "about": "One reaction of two uncharged molecules in the gas. The first is a precursor for atomic layer or chemical vapour deposition, a fragment of one or the product of its earlier exchanges, and the other a co-reactant, etchant, by-product or radical that it may meet. Such reactions run where doses overlap, and are only analogues of those on a surface. The reaction was listed by rule, so the same pair may react faster in another way, and its molecules may never have been made. Each is taken as a monomer, though some, such as BH3 and many of Al's, dimerise. Formulas show which atoms are joined, and no multiple bonds.", "method": {"program": "PySCF 2.15.1, in Gaussian basis sets with density fitting. Elements beyond Kr have scalar-relativistic core potentials, and lighter ones no relativity.", "search": "The learned potential OrbMol-v2 searched each molecule's shapes, conformers and spins. It sought the path from random guesses with the bonds half made, and by drawing the free molecules together, and followed each saddle down on both sides. Isomers of one complex are taken to interconvert freely.", "structures": "The lowest few forms of each molecule and the lowest path's saddles were relaxed in ωB97X-D3(BJ), in def2-TZVP with def2-SVP on C and H. So were that path's intermediates, and the reactants' complex and the deepest one where the potential binds them by over 34 kJ/mol, in one whole spin. That functional also gave the harmonic vibrations (by finite differences), the dipoles, the Mayer bond orders and the Hirshfeld charges, whose free atoms are spherical, spin-restricted Hartree–Fock ones.", "energies": "Single points on those structures in def2-TZVPD, with no counterpoise correction. ωB97M-V is the main method, and each molecule has the spin that is lowest in it. Open shells are unrestricted, and so is a singlet saddle, pair's complex or molecule with a partly filled d shell, where ωB97X-D3(BJ) finds that lower. Those states were tested for stability only in that functional, from which the others start. The d⁰ molecules of Cr, Ru and Os were tested too, unless a doubt says otherwise, but are taken as open shells only where all four functionals prefer that by 8 kJ/mol or more, since exact exchange favours it. Other singlet molecules are restricted and untested. r²SCAN has no exact exchange, and usually puts barriers too low. Spin–orbit coupling is left out, but for the levels of free O, OH and halogen atoms, which are from separate first-order PBE0 runs in our DFT code.", "CCSD(T)": "On restricted Hartree–Fock orbitals with a frozen core, in def2-TZVPP, plus MP2's change on going to def2-QZVPP. It isn't extrapolated to a complete basis. Transition metals' outer s and p shells, and the d shells of Ga to Br and In to I, are correlated in these valence bases with no counterpoise correction, which overbinds their saddles and complexes (by up to 26 kJ/mol, or 39%, in a few tests in MP2).", "thermal_terms": "Ideal gases at 1 bar, of rigid rotors with unscaled harmonic vibrations, each in one conformer. The entropy of modes under about 100 cm⁻¹ is damped by Grimme's formula. All the methods share these terms.", "rates": "Transition-state theory from the free reactants over each saddle, with Eckart's tunnelling. That is in series with their meeting, as hard spheres 5 Å across, and with the products' parting, by detailed balance with such a meeting (or for a single product, with its falling apart at kT/h). They're forward rates, in the limit of high pressure, with any complex in a steady state. An error of 10 kJ/mol changes one eightfold at 300 °C. The shared entropies' error can be tenfold too, and isn't in the spread."}, "known_errors": ["Against measurements on small molecules, ωB97M-V missed three of our five marks. Its reaction enthalpies are off by 7 kJ/mol on average (8%) in 27 cases with no transition metal, which passed, and by 20 (24%) in 14 with one, which missed. Its 16 rates of abstraction are off threefold on average, which passed. Its 12 other rates are off twentyfold, and their changes between like cases by 106%, which missed. The worst are its only two of transition metals: Ti(NMe2)4 with NH3 is ten million times too slow, for no known reason, and Fe(CO)4 with H2, which changes spin, 20,000 times too fast. Its 20 activation energies are off by 7 kJ/mol (42%), which missed. In that order CCSD(T), which lacks that Ti case, is off by 6%, 16%, elevenfold, eightfold and 21%. Four more cases have no calculated rate. Nearly all the rates are of silanes and germanes, and none is of Mo, W, Ru, Rh or Ir, nor of an exchange between centres, a silylation, an addition to an oxo or a transfer of O.", "In 47 random cases with a rate, most of them small, a separate search from other random starts gave one over ten times higher in 1 (2%), by 300,000 times, and over ten times lower in 2.", "DFT refines only the potential's lowest saddle for a stage, unless that fails. "], "molecules": {"SnH2(CH3)2": {"spin": "singlet", "reacting_bonds": ["Sn–C 2.13 Å, order 1.03"], "charges_e": ["Sn +0.43"], "dipole_D": 0.81, "symmetry_number": 2}, "H2": {"spin": "singlet", "reacting_bonds": ["H–H 0.76 Å, order 1.00"], "dipole_D": 0.0, "symmetry_number": 2}, "SnH3(CH3)": {"spin": "singlet", "reacting_bonds": ["Sn–H 1.71 Å, order 0.95"], "charges_e": ["Sn +0.39"], "dipole_D": 0.78, "symmetry_number": 3}, "CH4": {"spin": "singlet", "reacting_bonds": ["H–C 1.10 Å, order 1.00"], "dipole_D": 0.0, "symmetry_number": 12}}, "reaction_enthalpy_at_298_K_kJ_mol": {"ωB97M-V": -35.3, "PW6B95-D3(BJ)": -36.5, "PBE0-D3(BJ)": -36.0, "r²SCAN-D4": -34.3, "CCSD(T)": -29.2, "range": "7.3 kJ/mol, 21% of their mean size", "signs": "agree"}, "of_which_zero_point_kJ_mol": 13.6, "reaction_entropy_at_298_K_J_mol_K": 10.0, "ωB97M-V_reaction_free_energy_at_1_bar_kJ_mol": {"100 °C": -39.2, "200 °C": -40.0, "300 °C": -40.4, "400 °C": -40.7}, "paths": [{"whole_spin": "singlet", "tries": 192, "path": "The lowest found. A lower one may exist.", "stages": [{"saddle_between": "the reactants' complex and the products' complex, by descents in DFT", "imaginary_mode_cm-1": "1940i", "enthalpy_over_the_free_reactants_at_298_K_kJ_mol": {"ωB97M-V": 280.2, "PW6B95-D3(BJ)": 274.6, "PBE0-D3(BJ)": 261.4, "r²SCAN-D4": 259.5, "CCSD(T)": 285.7, "range": "26.2 kJ/mol, 10% of their mean size", "signs": "agree"}, "of_which_zero_point_kJ_mol": 5.9, "entropy_at_298_K_J_mol_K": -111.1, "parting": ["Sn–C 2.43 Å, order 0.47", "H–H 1.15 Å, order 0.38"], "forming": ["Sn–H 2.09 Å, order 0.38", "H–C 1.39 Å, order 0.37"], "other_bonds_between_the_two": ["Sn–H 1.93 Å, order 0.27"], "charge_on_the_first_reactants_atoms_e": 0.12, "structure_Å": "Sn 0.00 0.00 0.00; C 0.82 2.24 -0.45; H 1.79 2.77 -0.38; H 0.49 2.29 -1.50; H 0.10 2.77 0.19; C 0.51 -1.50 -1.41; H -0.40 -2.00 -1.78; H 1.02 -1.02 -2.25; H 1.18 -2.24 -0.96; H -0.19 -0.31 1.66; H -1.51 0.68 -0.55; H 2.05 0.18 0.38; H 1.55 1.15 0.01"}]}], "rates": {"°C": [100, 200, 300, 400], "log10_rate_constant_cm3_per_molecule_and_s": {"ωB97M-V": [-48.9, -42.1, -37.0, -33.3], "PW6B95-D3(BJ)": [-48.1, -41.4, -36.4, -32.8], "PBE0-D3(BJ)": [-46.3, -40.0, -35.3, -31.8], "r²SCAN-D4": [-46.1, -39.8, -35.1, -31.6], "CCSD(T)": [-49.6, -42.7, -37.5, -33.7], "range": [3.5, 2.9, 2.4, 2.1]}, "ωB97M-V_log10_chance_per_collision": [-40.1, -33.3, -28.2, -24.6], "ωB97M-V_limited_at_300_°C_by": "a saddle", "ωB97M-V_tunnelling_factor_at_the_highest_saddle": [360.0, 9.0, 3.5, 2.3]}, "run_times": ["search over shapes, conformers and spins, with the learned potential OrbMol-v2, 4 runs (2 to 11 atoms): 9 to 15 s each on 4 vCPUs (AMD EPYC, Intel Xeon).", "ωB97X-D3(BJ) relaxations and vibrations, and single points in four functionals, in PySCF, 4 runs (2 to 11 atoms): 8 to 182 s each on 4 vCPUs (AMD EPYC).", "search for a reaction's path, with the learned potential OrbMol-v2, 2 runs (13 atoms): 247 to 349 s each on 16 vCPUs (AMD EPYC, Intel Xeon).", "ωB97X-D3(BJ) saddle search and vibrations, and single points in four functionals, in PySCF (13 atoms): 1,243 s on 4 vCPUs (AMD EPYC).", "CCSD(T) in a triple-zeta basis, and MP2 in that and a quadruple-zeta one, in PySCF, 2 runs (11 to 13 atoms): 235 to 485 s each on 8 vCPUs (AMD EPYC).", "CCSD(T) in a triple-zeta basis, and MP2 in that and a quadruple-zeta one, in PySCF, 3 runs (2 to 8 atoms): 4 to 155 s each on 4 vCPUs (AMD EPYC)."]}